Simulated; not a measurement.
{"formula": "RbCuH2", "space_group": "Fddd", "property": "elastic stiffness", "method": {"name": "r²SCAN, from the stresses under small strains with the atoms relaxed, at 0 K", "program": "dft", "known_error": "In our tests of r²SCAN on semiconductors and insulators without moments, the bulk modulus was typically 6% from the measured one (167 crystals), and the shear modulus 4%, mostly too high (57)."}, "notes": ["The remaining notes are on the crystal's structure and ground state.", "The gap in r²SCAN is typically 20 to 30% too narrow, by our tests."], "caution": "Some of these results are doubtful; see the notes after them.", "structure": {"origin_choice": 2, "cell": {"a": 4.662, "b": 11.519, "c": 20.807}, "sites": [["Rb", "16g", 0.125, 0.125, 0.2973], ["Cu", "8a", 0.125, 0.125, 0.125], ["Cu", "8b", 0.125, 0.125, 0.625], ["H", "32h", 0.1234, 0.2963, 0.4162]], "relaxed_in": "r²SCAN", "starting_structure": "a guess, made by putting other elements into another crystal's structure, and relaxing or resizing it with learned potentials"}, "values": {"bulk_modulus_GPa": null, "shear_modulus_GPa": null, "young_modulus_GPa": null, "poisson_ratio": null, "elastically_stable": null, "elastic_constants_GPa": null, "density_g_per_cm3": 3.59}, "ground_state": {"method": "r²SCAN", "program": "dft", "energy_above_hull_meV_per_atom": 0, "magnetic_order": "none"}, "notes_on_the_results": {"notes": ["A strain of about 1% moves atoms by up to 0.68 Å, too far for the stresses to be taken as linear in it, so there are no reliable elastic constants. The crystal is very soft along that motion, or unstable. Atoms of the site H move furthest, one of them roughly along a, under the strain ε₁ = −1%, ε₄ = −1.5% (x along a and y in the plane of a and b).", "A linear fit to the stresses all the same gives, in GPa, C₁₁ = 118, C₁₂ = 4.6, C₁₃ = 2.0, C₂₂ = 37.0, C₂₃ = 15.3, C₃₃ = 32.0, C₄₄ = 2.9, C₅₅ = 0.8, C₆₆ = 9.3 (atoms relaxed under strains of about 1%, x along a and y in the plane of a and b). Hill's mean of those gives a bulk modulus of 23.5 GPa and a shear modulus of 8.2 GPa. These numbers may be far off, and don't count as results."]}, "run_times": {"this_property": ["r²SCAN relaxation in a fixed cell for the elastic constants, 6 runs (16 atoms, 80 k-points): from 6 s to 19 s (both of those: 4 steps) on 16 vCPUs, summing to 74 s."]}}